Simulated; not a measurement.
{"formula": "Fe2VTe4", "space_group": "C2/m", "property": "altermagnetism and spin splitting", "method": {"name": "r²SCAN", "program": "dft", "known_error": "Its classing of a given order agreed with a second analysis for all 137 antiferromagnets in our tests, so it is as sure as the calculated order and structure."}, "notes": ["These values belong to the calculated collinear order, which may well not be the real one, and another order would have others.", "The values leave out spin–orbit coupling.", "The remaining notes are on the crystal's structure and ground state.", "r²SCAN can give a metal moments that are too large, or that the real one lacks, and can choose the wrong order."], "caution": "The crystal's structure or ground state is in some doubt; see the notes after the results.", "structure": {"cell": {"a": 16.49, "b": 3.707, "c": 7.823, "beta": 130.48}, "sites": [["Fe", "4i", 0.2278, 0, 0.3306], ["V", "2a", 0, 0, 0], ["Te", "4i", 0.1194, 0, 0.47], ["Te", "4i", 0.3755, 0, 0.0069]], "relaxed_in": "r²SCAN", "starting_structure": "a guess, made by putting other elements into a known structure and scaling its cell"}, "values": {"is_altermagnet": false, "largest_spin_moment_within_a_sphere_μB": 3.1}, "ground_state": {"method": "r²SCAN", "program": "dft", "energy_above_hull_meV_per_atom": 70, "magnetic_order": "antiferromagnetic"}, "notes_on_the_results": {"notes": ["In the calculated order, spins are opposed in all of the Fe–V pairs at 2.86 Å and in half of the Fe–Fe pairs at 2.91 Å. The real crystal's pattern can be another.", "It isn't an altermagnet, since a translation takes one spin's atoms to the other's, which makes the two spins' bands the same at every k-point. None of the orders that were searched is one.", "The remaining notes are on the crystal's structure and ground state.", "The crystal's relaxation moved far from the starting structure.", "In its magnetic order, a distortion strains the crystal by up to 0.2% and shifts atoms by up to 0.09 Å, which is averaged out in the structure that is given."]}}